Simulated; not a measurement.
{"property": "structure and energy of a dislocation's core", "host": "AlAs", "host_structure": "zinc-blende", "dislocation": "perfect 60° dislocation", "burgers_vector": "1/2⟨110⟩, 4.02 Å long", "line": "⟨110⟩", "glide_plane": "{111}", "form": "Al core: glide set, with a 5/7 ring and a single period; As core: another bonding, which relaxed from the start 'glide set, with a 5/7 ring and its core atoms paired along the line' (rings as seen along the line)", "series": "The perfect 60° dislocation by host and by form, and the dislocations of AlAs.", "cell": "A periodic cell of 288 atoms, 8.0 Å long along the line, has two straight dislocations of opposite sign. Each lies 20 Å from the nearest other, and the cell was strained to cancel its mean stress, except along the line. They were begun undissociated, and the cell is too small for widely split partials. The two cores are chemically unlike, and can carry opposite charges, which shifts each one's electrostatic potential.", "method": "Plane-wave PAW DFT, at 0 K, with no vibrations or spin–orbit coupling. Every run has a cutoff of 330 eV (the middle of its fade, and below the program's default for many elements), with the DFT code's larger frozen core for As, and Gaussian smearing of 0.01 eV. r²SCAN relaxed the structures, at its own lattice. The values in HSE06 and a dielectric-dependent r²SCAN hybrid (12.1% exact exchange, which is 1/ε∞ in r²SCAN) are single points on those. Each supercell's energy follows the DFT code's search for lower electronic states, magnetic ones included. Forces are under 0.005 eV/Å on a 1×1×2 k-mesh that is shifted by a quarter step. The final energies and bands are on Γ-centred meshes, of 1×1×6 in r²SCAN, and 1×1×4 in HSE06 and the dielectric-dependent r²SCAN hybrid.", "search": "Classical potentials, fitted to other crystals of this sort or to this one, relaxed 9527 starts from elasticity, some after heating. DFT relaxed 4 of their low or well-known forms. The learned potential PET-MAD then relaxed 320 random leaps from the lowest, and DFT relaxed 3 of its other forms. Only neutral, stoichiometric cells of this period were tried.", "definition": "Energies are for each Å of one dislocation, as the mean of the two. The excess is over the same atoms in the perfect crystal, and depends on this cell. The core's energy is that less the array's anisotropic elastic energy, such that a lone dipole of width d along x has 2 E_core + 2 K ln(d/b). So it depends on the choice of b as the core's radius. The excess volume is the cell's over the crystal's for the same atoms, at the crystal's length along the line. Forms are compared by the core's energy, with r²SCAN's elastic energies in every method.", "known_errors": "This kind of calculation missed its check against measurements. Only 4 of 11 HSE06 level depths were within a factor of 1.5 (median error 61%), and those of partials in CdTe, ZnSe and GaN, which charge each other in these cells, were 680–850% too deep. r²SCAN matched 9 of 11 imaged forms, no better than guessing, missing AlN's edge and GaN's mixed core. Two spacings in CdTe were 1% and 11% too wide. Energies and bond lengths are unchecked. For the lowest forms of 12 partials and Lomer dislocations, a cell with 1.8 times the atoms changed the core's energy by 0.005 eV/Å (2%) on average, and the array's HSE06 gap by 0.05 eV (5%). Split and metallic cores can change several times as much. In 19 random cases, twice as many leaps from another seed found a lower form twice, by up to 0.015 eV/Å (4%), and once missed the first search's, by 0.07 eV/Å (12%). In 58 tests of r²SCAN, PBEsol and RPBE on small cells, these settings gave forces within 0.5% of those at 600 eV with the default cores.", "excess_energy_eV_per_ang": {"r²SCAN": 1.069, "HSE06": 1.05, "dielectric-dependent r²SCAN hybrid": 1.098}, "agreement": "They span 0.048 eV/Å, or 4% of their mean size.", "in_r²SCAN": {"core_energy_eV_per_ang": 0.435, "elastic_energy_eV_per_ang": 0.633, "prefactor_K_eV_per_ang": 0.446, "excess_volume_ang3_per_ang": 0.9, "crystal": {"lattice_ang": {"a": 5.68}, "stiffness_GPa": {"C11": 116, "C12": 55, "C44": 58}}}, "forms": {"energy_over_r²SCAN's_lowest_form_eV_per_ang": {"glide set, with a 5/7 ring and a single period (rings as seen along the line)": {"r²SCAN": 0.0, "HSE06": 0.0, "dielectric-dependent r²SCAN hybrid": 0.0}, "Al core: glide set, with a 5/7 ring and a single period; As core: another bonding, which relaxed from the start 'glide set, with a 5/7 ring and its core atoms paired along the line' (rings as seen along the line)": {"r²SCAN": 0.026, "HSE06": 0.026, "dielectric-dependent r²SCAN hybrid": 0.028}, "As core: another bonding, which relaxed from the start 'shuffle set, reconstructed', split or spread over 6 Å; Al core: another bonding, which relaxed from the start 'shuffle set, reconstructed'": {"r²SCAN": 0.136, "HSE06": 0.136, "dielectric-dependent r²SCAN hybrid": 0.146}}, "agreement": "No method puts another form more than 0.005 eV/Å below r²SCAN's lowest.", "starts_that_gave_no_form_of_their_own": {"shuffle set, with a fivefold column": "The two dislocations glided towards each other."}}, "Kohn_Sham_levels": {"about": "In eV above the perfect crystal's valence edge, as the potential at the atoms farthest from the cores places it, and at the mesh's k-points. Each lowest_empty_level includes any fall that r²SCAN finds on a mesh with 3×3 points across the line, which catches valleys away from Γ. They include the shifts from the array's strain. Where has_gap is false, bands overlap or are partly filled. bands has up to four filled and four empty ones that reach into the gap (in a magnetic cell each is one spin's), each as its lowest and highest level, its filling, and at its end nearest mid-gap its shares within 2.3 bonds of the Al core and the As core (where an even spread gives 0.12).", "r²SCAN": {"crystal's_gap": 1.81, "highest_filled_level": 0.65, "lowest_empty_level": 1.37, "has_gap": true}, "HSE06": {"crystal's_gap": 2.09, "highest_filled_level": 0.66, "lowest_empty_level": 1.67, "has_gap": true, "bands": [[-0.09, 0.08, 1.0, 0.18, 0.23], [-0.06, 0.19, 1.0, 0.11, 0.25], [0.01, 0.24, 1.0, 0.03, 0.43], [0.37, 0.66, 1.0, 0.0, 0.86], [1.67, 2.38, 0.0, 0.78, 0.0], [1.9, 2.38, 0.0, 0.24, 0.05], [1.91, 2.49, 0.0, 0.12, 0.08]]}, "dielectric-dependent r²SCAN hybrid": {"crystal's_gap": 2.35, "highest_filled_level": 0.69, "lowest_empty_level": 1.91, "has_gap": true}}, "structure_in_r²SCAN": {"about": "z is along the line, and y normal to {111}. The atoms nearest to a core are given as element, x, y and z in Å from its middle, and Löwdin charge in e (less the cell's mean). Atoms count as bonded within 1.2 times the crystal's bond, and like ones that share no unlike neighbour within 1.22 times their covalent radii's sum and 1.4 bonds (1.5 if both lack a neighbour). A core is named after the element of most of its oddly bonded atoms.", "cell_ang": [[18.91, -19.76, -0.85], [22.74, 19.76, 0.65], [0.0, 0.0, 8.03]], "Al core": {"period_ang": 4.02, "in_8.03_ang_of_line": {"rings_of_3_4_5_or_7_atoms": {"5": 2, "7": 6}, "atoms_without_their_four_usual_neighbours": {"Al bonded to 1 Al and 2 As": 2, "Al bonded to 1 Al and 3 As": 2}}, "shortest_and_longest_bonds_ang": {"Al–As": [2.38, 2.65], "Al–Al": [2.52, 2.53]}, "least_and_greatest_bond_angle_deg": [92, 141], "least_and_greatest_Voronoi_volume_percent_over_the_crystal's": [-6.5, 18.5], "electron's_potential_energy_around_it_over_the_far_atoms'_eV": -0.1, "atoms": ["Al 0.00 0.98 2.40 0.27", "Al 0.00 0.99 6.42 0.27", "As -1.99 -0.30 2.12 -0.35", "As -1.99 -0.30 6.14 -0.35", "Al 2.40 0.76 7.17 0.16", "Al 2.40 0.76 3.15 0.16", "Al -1.30 -2.70 2.48 0.35", "Al -1.30 -2.70 6.50 0.35", "As -0.32 3.18 5.47 -0.37", "As -0.32 3.18 1.46 -0.37", "Al -3.20 0.56 0.07 0.37", "Al -3.21 0.56 4.09 0.37", "As 3.31 -0.30 5.12 -0.34", "As 3.32 -0.30 1.11 -0.34", "As 0.09 -3.36 0.54 -0.35", "As 0.09 -3.36 4.56 -0.35", "Al 2.63 -2.70 4.86 0.36", "Al 2.63 -2.70 0.85 0.36", "Al -1.47 3.97 3.49 0.35", "Al -1.47 3.97 7.51 0.35", "As 2.98 3.13 7.34 -0.36", "As 2.98 3.13 3.33 -0.36", "Al 1.94 4.01 1.35 0.35", "Al 1.94 4.01 5.36 0.35"]}, "As core": {"period_ang": 8.03, "in_8.03_ang_of_line": {"rings_of_3_4_5_or_7_atoms": {"4": 1, "5": 3, "7": 6}, "atoms_without_their_four_usual_neighbours": {"Al bonded to 5 As": 1, "As bonded to 2 Al and 2 As": 1, "As bonded to 3 Al": 1, "As bonded to 3 Al and 1 As": 2}}, "shortest_and_longest_bonds_ang": {"Al–As": [2.35, 2.89], "As–As": [2.47, 2.52]}, "least_and_greatest_bond_angle_deg": [71, 146], "least_and_greatest_Voronoi_volume_percent_over_the_crystal's": [-7.7, 12.3], "electron's_potential_energy_around_it_over_the_far_atoms'_eV": 0.08, "atoms": ["As -0.65 -0.49 6.69 -0.42", "As -1.13 -0.45 3.05 -0.12", "Al -1.23 0.46 0.80 0.34", "As 1.29 -0.46 0.90 -0.17", "As 1.30 -0.67 3.41 -0.09", "Al -1.95 0.60 5.07 0.33", "As -0.98 2.96 1.14 -0.35", "Al -1.48 -2.75 6.72 0.35", "As -1.08 2.98 5.17 -0.35", "Al -1.56 -2.88 2.75 0.35", "Al 1.67 -2.84 0.47 0.35", "Al 3.31 0.63 3.91 0.35", "Al 3.33 0.53 0.02 0.33", "Al 1.68 -2.94 4.31 0.34", "As -0.54 -3.72 0.70 -0.36", "As -0.53 -3.78 4.71 -0.36", "Al 1.42 3.70 5.45 0.38", "Al 1.45 3.74 1.40 0.37", "As -4.03 -0.24 0.97 -0.39", "As 2.77 2.95 7.52 -0.36", "As 2.77 3.02 3.51 -0.35", "As -4.32 -0.19 4.99 -0.35", "Al -2.22 3.82 3.13 0.35", "Al -2.22 3.85 7.19 0.35", "As 4.46 -0.24 5.99 -0.35", "As 2.76 -3.56 6.42 -0.35", "As 4.64 -0.24 2.02 -0.35"]}}, "run_times": ["r²SCAN relaxations of a clean dipole's atoms and cell, in the DFT code, 7 runs (288 atoms): 248 to 715 s each on 16 vCPUs (AMD EPYC).", "r²SCAN band edges of a clean dipole, in the DFT code, 2 runs (288 atoms): 39 to 71 s each on 16 vCPUs (AMD EPYC).", "r²SCAN band edges of a clean dipole, in the DFT code (288 atoms): 23 s on one H200.", "r²SCAN single point of a clean dipole, with a search for lower electronic states, in the DFT code (288 atoms): 247 s on 16 vCPUs (AMD EPYC).", "HSE06 single point of a clean dipole, with a search for lower electronic states, in the DFT code (288 atoms): 28 s on one H100.", "dielectric-dependent r²SCAN hybrid single point of a clean dipole, with a search for lower electronic states, in the DFT code (288 atoms): 39 s on one H200.", "a search for other forms of the cores, with the learned potential PET-MAD, 2 runs (288 atoms): 608 to 626 s each on 16 vCPUs (AMD EPYC).", "r²SCAN single point of the perfect supercell, with a search for lower electronic states, in the DFT code (288 atoms): 151 s on 16 vCPUs (AMD EPYC).", "HSE06 single point of the perfect supercell, with a search for lower electronic states, in the DFT code (288 atoms): 22 s on one H200.", "dielectric-dependent r²SCAN hybrid single point of the perfect supercell, with a search for lower electronic states, in the DFT code (288 atoms): 31 s on one H200."]}